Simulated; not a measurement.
{"material": "amorphous Al₅₂Sc₂₇Mg₂₁ oxide", "family": "silicate, aluminate and oxynitride glasses", "design": {"Al": 52, "Mg": 21, "Sr": 0, "La": 0, "Y": 0, "Sc": 27, "Ta": 0, "Ti": 0, "nitrogen": 0}, "nominal_atomic_percent": {"Al": 21.71, "Sc": 11.27, "Mg": 8.77, "O": 58.25}, "method": "One small cell of this glass, which a learned potential quenched from the melt. r²SCAN in the DFT code relaxed the atoms without spin, in a cell whose volume the potential had set, and HSE06 was run on the result. A gap lies between a cell's highest filled and lowest empty levels at Γ, so tail and defect states count. The formation energy is from the elements' crystals and O₂ and N₂ molecules, with no correction. The quench is many orders of magnitude faster than any real melt's, and the glass has no hydrogen or pores, so a deposited film may be denser or lighter. This composition may crystallise or unmix when it is really melted.", "check_against_measurements": "None of these values has been checked against measurements.", "atoms_in_the_cell": {"Al": 17, "Mg": 7, "O": 46, "Sc": 9}, "shows_crystalline_order": false, "formation_energy_ev_per_atom": -3.228, "r2scan_gap_ev": 4.215, "hse06_gap_ev": 5.283, "relaxation": {"converged": true, "steps": 7, "energy_change_ev": -0.072, "largest_force_left_ev_per_angstrom": 0.026}, "structure_from_the_learned_potential": {"cubic_cell_side_angstrom": 9.72, "positions_angstrom": {"Al": [[6.469, 2.34, 7.56], [5.751, 5.847, 0.854], [0.05, 3.247, 2.274], [5.442, 8.724, 1.864], [2.372, 9.631, 5.705], [9.638, 8.274, 5.931], [6.623, 9.039, 7.547], [8.206, 6.826, 8.934], [0.268, 0.975, 3.633], [3.413, 7.438, 9.27], [3.745, 5.003, 3.077], [8.4, 3.571, 5.133], [1.333, 5.922, 1.391], [1.229, 2.488, 9.155], [5.359, 4.232, 5.264], [3.307, 6.726, 5.878], [8.236, 4.073, 0.077]], "Mg": [[5.005, 0.351, 5.551], [6.701, 7.157, 4.744], [5.37, 5.976, 7.63], [2.716, 8.187, 3.319], [8.788, 8.003, 2.334], [7.393, 0.039, 4.118], [3.849, 3.817, 0.479]], "O": [[3.02, 2.496, 8.977], [1.147, 9.501, 6.959], [9.347, 7.472, 7.541], [5.461, 0.785, 7.693], [4.091, 3.617, 4.145], [0.235, 4.995, 2.528], [1.409, 7.198, 5.777], [2.629, 4.998, 6.53], [1.086, 7.364, 2.439], [3.265, 1.44, 5.657], [9.134, 0.228, 5.233], [7.479, 5.709, 0.621], [3.669, 8.507, 5.323], [7.996, 0.235, 8.108], [7.266, 2.727, 9.068], [6.559, 8.857, 5.791], [4.756, 7.363, 0.844], [9.474, 4.886, 5.565], [8.892, 8.093, 0.339], [6.642, 8.107, 2.973], [0.345, 0.989, 9.328], [8.0, 2.981, 1.685], [5.217, 3.425, 6.83], [2.905, 9.142, 9.376], [5.346, 4.953, 2.307], [6.13, 0.158, 0.701], [1.723, 0.04, 4.059], [6.879, 4.069, 4.408], [2.74, 4.894, 1.654], [4.456, 2.309, 1.577], [0.982, 2.87, 7.421], [5.247, 5.972, 5.61], [1.437, 2.05, 2.5], [0.333, 3.609, 0.432], [9.309, 2.62, 3.989], [7.833, 2.513, 6.427], [3.926, 9.463, 2.395], [3.022, 6.271, 4.03], [5.844, 1.321, 3.947], [4.979, 5.015, 9.252], [8.847, 5.169, 8.449], [8.751, 0.285, 2.512], [6.668, 7.387, 8.188], [3.798, 7.127, 7.611], [8.777, 7.396, 4.535], [1.762, 6.687, 9.527]], "Sc": [[0.816, 8.706, 8.953], [3.029, 3.086, 6.875], [0.649, 6.106, 4.172], [4.271, 0.856, 9.715], [9.358, 1.291, 7.073], [8.06, 0.872, 0.462], [3.324, 1.587, 3.203], [6.185, 2.927, 2.736], [0.686, 5.521, 7.215]]}}, "structure_relaxed_by_dft": {"cubic_cell_side_angstrom": 9.72, "positions_angstrom": {"Al": [[6.473, 2.343, 7.538], [5.754, 5.845, 0.85], [0.046, 3.25, 2.262], [5.445, 8.723, 1.874], [2.381, 9.661, 5.714], [9.659, 8.266, 5.933], [6.628, 9.028, 7.538], [8.201, 6.812, 8.92], [0.263, 0.967, 3.622], [3.419, 7.445, 9.287], [3.759, 5.031, 3.082], [8.396, 3.551, 5.127], [1.336, 5.937, 1.402], [1.229, 2.457, 9.153], [5.364, 4.249, 5.27], [3.309, 6.734, 5.889], [8.245, 4.072, 0.058]], "Mg": [[5.008, 0.367, 5.549], [6.706, 7.156, 4.744], [5.354, 5.987, 7.644], [2.707, 8.202, 3.329], [8.786, 7.997, 2.332], [7.395, 0.064, 4.12], [3.826, 3.836, 0.483]], "O": [[3.022, 2.49, 8.99], [1.154, 9.478, 6.951], [9.344, 7.469, 7.544], [5.469, 0.788, 7.686], [4.113, 3.636, 4.136], [0.22, 4.998, 2.51], [1.397, 7.135, 5.788], [2.657, 4.986, 6.562], [1.076, 7.365, 2.466], [3.277, 1.463, 5.635], [9.129, 0.217, 5.237], [7.48, 5.702, 0.612], [3.656, 8.52, 5.339], [8.003, 0.218, 8.117], [7.296, 2.706, 9.041], [6.555, 8.869, 5.78], [4.764, 7.364, 0.854], [9.482, 4.855, 5.549], [8.903, 8.059, 0.336], [6.654, 8.116, 2.974], [0.337, 0.965, 9.339], [7.99, 2.96, 1.673], [5.222, 3.421, 6.823], [2.92, 9.157, 9.388], [5.352, 4.962, 2.305], [6.118, 0.166, 0.705], [1.725, 0.057, 4.07], [6.883, 4.08, 4.413], [2.747, 4.919, 1.666], [4.447, 2.321, 1.588], [0.991, 2.831, 7.416], [5.255, 5.983, 5.63], [1.433, 2.052, 2.487], [0.334, 3.597, 0.413], [9.292, 2.604, 3.971], [7.828, 2.471, 6.397], [3.935, 9.475, 2.41], [3.032, 6.291, 4.039], [5.844, 1.344, 3.94], [4.969, 5.021, 9.258], [8.822, 5.155, 8.417], [8.753, 0.273, 2.502], [6.659, 7.388, 8.205], [3.794, 7.145, 7.625], [8.784, 7.398, 4.528], [1.765, 6.71, 9.542]], "Sc": [[0.804, 8.685, 8.961], [3.024, 3.088, 6.88], [0.626, 6.113, 4.168], [4.275, 0.864, 0.007], [9.342, 1.265, 7.067], [8.044, 0.892, 0.458], [3.326, 1.593, 3.204], [6.168, 2.948, 2.755], [0.674, 5.518, 7.191]]}}, "run_times": ["a learned potential's quench at 7 K/ps in LAMMPS, 4 melts to a run, 4 runs (400 atoms): 3,688 to 4,239 s each on 4 vCPUs (AMD EPYC).", "a learned potential's quench of 6 small cells in LAMMPS (79 atoms): 273 s on 4 vCPUs (AMD EPYC).", "r²SCAN relaxation, 6 runs (79 atoms): 13 to 31 s each on 16 vCPUs (AMD EPYC, Intel Xeon).", "r²SCAN single point, 6 runs (79 atoms): 6 to 11 s each on 16 vCPUs (AMD EPYC, Intel Xeon).", "HSE06 single point, 6 runs (79 atoms): 11 to 28 s each on 16 vCPUs (AMD EPYC, Intel Xeon)."]}